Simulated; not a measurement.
{"formula": "La13Gd3O24", "space_group": "P1", "property": "band gap", "method": {"name": "HSE06, without phonons or spin–orbit coupling", "program": "dft"}, "notes": ["The least direct gap is taken within one spin.", "HSE06 with spin–orbit coupling isn't set up here for magnets.", "Coordinates of k are in the reciprocal axes of the conventional cell.", "The remaining notes are on the crystal's structure and ground state.", "r²SCAN can choose the wrong magnetic order, or give one to a crystal that really has none."], "caution": "The crystal's structure or ground state is in some doubt; see the notes after the results.", "structure": {"cell": {"a": 9.745, "b": 9.745, "c": 9.749, "alpha": 109.39, "beta": 109.36, "gamma": 109.35}, "sites": [["La", "1a", 0, 0, 0], ["La", "1a", 0.0005, 0.5007, 0.4927], ["La", "1a", 0.2488, 0.7742, 0.0276], ["La", "1a", 0.2489, 0.2748, 0.5248], ["La", "1a", 0.2789, 0.0292, 0.8045], ["La", "1a", 0.4693, 0.7459, 0.7748], ["La", "1a", 0.4973, 0.0503, 0.551], ["La", "1a", 0.5256, 0.3094, 0.2746], ["La", "1a", 0.7203, 0.5273, 0.7506], ["La", "1a", 0.7492, 0.776, 0.5222], ["La", "1a", 0.7522, 0.2866, 0.0269], ["La", "1a", 0.7782, 0.0241, 0.3004], ["La", "1a", 0.9761, 0.2516, 0.7779], ["Gd", "1a", 0.0293, 0.8047, 0.2744], ["Gd", "1a", 0.2201, 0.5291, 0.2443], ["Gd", "1a", 0.5002, 0.5598, 0.0589], ["O", "1a", 0.0102, 0.0403, 0.2595], ["O", "1a", 0.0168, 0.0185, 0.7565], ["O", "1a", 0.0198, 0.2902, 0.5615], ["O", "1a", 0.2115, 0.7495, 0.7576], ["O", "1a", 0.2297, 0.509, 0.9939], ["O", "1a", 0.2297, 0.0236, 0.5431], ["O", "1a", 0.2631, 0.5182, 0.4894], ["O", "1a", 0.2766, 0.0447, 0.0642], ["O", "1a", 0.282, 0.7966, 0.2931], ["O", "1a", 0.4762, 0.5417, 0.2919], ["O", "1a", 0.4799, 0.2653, 0.489], ["O", "1a", 0.4875, 0.5051, 0.8005], ["O", "1a", 0.5063, 0.3136, 0.0145], ["O", "1a", 0.5165, 0.8081, 0.0539], ["O", "1a", 0.5218, 0.0123, 0.788], ["O", "1a", 0.7129, 0.0063, 0.5111], ["O", "1a", 0.7232, 0.7881, 0.768], ["O", "1a", 0.7372, 0.2401, 0.2523], ["O", "1a", 0.762, 0.313, 0.7924], ["O", "1a", 0.7763, 0.7546, 0.2736], ["O", "1a", 0.7856, 0.5458, 0.5358], ["O", "1a", 0.9806, 0.7382, 0.0068], ["O", "1a", 0.9862, 0.5534, 0.2656], ["O", "1a", 1.0008, 0.2607, 0.0472]], "relaxed_in": "r²SCAN", "starting_structure": "a guess, made by putting other elements into another crystal's structure, and relaxing or resizing it with learned potentials"}, "values": {"band_gap_eV": 5.05, "gap_type": "indirect", "valence_top_at": "zone-boundary point k = (0.5, −0.5, 0.5)", "conduction_bottom_at": "Γ", "least_direct_gap_eV": 5.12, "least_direct_gap_at": "Γ", "band_gap_with_spin_orbit_eV": null}, "ground_state": {"method": "r²SCAN", "program": "dft", "energy_above_hull_meV_per_atom": 10, "band_gap_eV": 3.95, "magnetic_order": "ferrimagnetic", "kind_of_order_is_decided_in_this_method": false}, "notes_on_the_results": {"notes": ["Both edges belong to the majority spin.", "The remaining notes are on the crystal's structure and ground state.", "The magnetic order is undecided, since the lowest states are too close to rank with confidence."], "on_the_method": {"known_error": "In our tests on crystals other than halides to which it gave 4 to 6 eV, HSE06 missed 14 measured band gaps by 0.4 eV on average, nearly always too narrow, and 28 edges of absorption by as much, either way."}}, "run_times": {"this_property": ["HSE06 single point with band energies (40 atoms, 8 k-points, bands at 4 k-points, spin-polarised): 2.2 min on 32 vCPUs (AMD EPYC)."]}}